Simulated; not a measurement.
{"material": "Pm-3m LaSn₃(110) on P-3m1 ZrS₂(0001)", "family": "metals on semiconductors and insulators", "design": {"substrate": "ZrS2", "film": "LaSn3", "fit": 1}, "method": "One abrupt interface between two stoichiometric slabs in vacuum, at 0 K, with the film strained to the substrate. Indices are on the axes of each space group's standard setting. Each crystal was relaxed beforehand in r²SCAN+rVV10 in VASP. The learned potential PET-MAD ranked its faces and endings, and with D3 chose the arrangement, and but for magnetic metals and some other magnets set the film's thinning and inner displacements and each slab's far face, which DFT holds as they are. r²SCAN+rVV10 in our DFT code (PAW, 480 eV, dipole correction) relaxed up to 6 Å on each side of the interface, and the same atoms of each slab alone, for up to three pairs of endings. The values are those of the pair with the highest work of separation less the cost of its two cuts, which is the potential's less what the bare slabs gain in DFT. Band edges are those of the unstrained bulk crystals in HSE06, plus any spin–orbit shift from r²SCAN in VASP, lined up by the atoms' potentials in each slab's middle, and followed to the interface along any field there.", "check_against_measurements": {"summary": "The barriers were compared with published measurements on 249 pairs, whatever face was measured and with a pair's two barriers related by its measured gap, and were 0.45 eV off for electrons and 0.53 for holes (root mean square), with the largest misses on wide gaps. Their differences between two substrates under one metal beat predicting none, though for electrons only narrowly without the gaps of over 5 eV, but those between two metals on one substrate didn't: they were 0.44 eV off against 0.38, though 70% of those measured at 0.2 eV or more had the right sign. The works were compared with those of 62 pairs, mostly from liquid drops on ceramics or glass and then raised by 28% (the median by which the solid metals' calculated surface energies exceed their liquids' measured surface tensions), and were 0.76 J/m² too high on average, most of all on nitrides, SiC and diamond, and their differences were worse than predicting none (1.04 against 0.54 J/m²). The dipole is unchecked. Where two metals' barriers were calculated to differ by 0.65 eV or more, the measured difference was typically a third of that, so a ranking of metals is the calculation's, and may not hold in real contacts. The 25 electron barriers that were calculated at 0.6 eV or less, with 1.5 eV or more for holes, were 0.5 eV too low on average. About a fifth of the library was added after this comparison: most of its magnets, ordered alloys and semimetals, every crystal of over 24 atoms, and those with Pr, Nd or a noble gas. Eleven electron barriers with those metals, seven of them Cr's, were then 0.77 eV off, or 0.43 without Cr on BN, which was 2.2 eV too low. Three more were stopped unfinished.", "properties": {"electron barrier": {"bar": "missed, with an error in a change of substrate of 0.63 eV, against a bar of 0.40 and 1.31 for predicting no change", "least_change_taken_as_resolved": "0.65 eV"}, "hole barrier": {"bar": "missed, with an error in a change of substrate of 0.80 eV, against a bar of 0.40 and 1.71 for predicting no change", "least_change_taken_as_resolved": "0.8 eV"}}, "failed": {"a barrier's change between two metals on one substrate": "an error of 0.44 eV, against a bar of 0.40 and 0.38 for predicting no change", "work of separation": "an error in a change of 1.04 J/m², against a bar of 0.45 and 0.54 for predicting no change"}}, "known_limit": "Against measurements of liquid metals on crystals with a gap, this method's works of separation did worse than predicting no change. They are those of ideal, clean faces, and can be many times the measured ones, above all on diamond, SiC and nitrides.", "warnings": ["Nothing tests how far the two crystals would react in time, or whether this interface could be grown. Other faces, endings or oxygen contents can give very different values."], "caution": "Some of these results are doubtful; see the notes after them.", "substrate": {"formula": "ZrS2", "space_group": "P-3m1", "lattice_lengths_A": [3.678, 3.678, 5.856], "face": "(0001)", "cells_in_the_ending": 1, "outer_planes_before_relaxing": "S, Zr at 1.4 Å, S at 2.9 Å", "on_the_relaxed_bare_face": "each element's outermost atom lies at a depth of 0.0 Å for S and 1.4 Å for Zr", "hse06_gap_eV": 1.67, "r2scan_rvv10_gap_without_spin_orbit_coupling_eV": 1.17, "spin_orbit_coupling_included": true, "bare_ionisation_energy_eV": 6.84, "bare_electron_affinity_eV": 5.17}, "film": {"formula": "LaSn3", "space_group": "Pm-3m", "lattice_lengths_A": [4.781, 4.781, 4.781], "face": "(110)", "cells_in_the_ending": 1, "outer_planes_before_relaxing": "LaSn, Sn₂ at 1.7 Å", "on_the_relaxed_bare_face": "each element's outermost atom lies at a depth of 0.0 Å for Sn and 0.3 Å for La", "note": "The lattice lengths are the unstrained crystal's, and the bare levels the strained film's.", "bare_work_function_eV": 3.36}, "fit": "4 cells of LaSn₃(110) on 11 of ZrS₂(0001), with [001] along [5-4-10], in 128.9 Å² and 196 atoms; the film is strained by +3.1% and −3.3% in the plane and +0.3% along its normal", "values": {"electron_barrier_eV": 0.22, "hole_barrier_eV": 1.45, "work_of_separation_J_per_m2": 0.9, "shortest_distance_across_A": 2.8, "interface_dipole_eV": -2.03}, "standard_errors": {"electron_barrier_eV": 0.2, "hole_barrier_eV": 0.2, "interface_dipole_eV": 0.2}, "definitions": {"electron_barrier_eV": "The substrate's conduction edge less the Fermi level.", "hole_barrier_eV": "The Fermi level less the substrate's valence edge.", "work_of_separation_J_per_m2": "The energy to part the interface into two relaxed slabs, with the film still strained.", "shortest_distance_across_A": "The shortest distance between an atom of the substrate and one of the film.", "interface_dipole_eV": "How far joining raises the film's levels against the substrate's, from where a common vacuum level puts them.", "standard_errors": "Rough allowances for tied endings, a field in a slab, charge in r²SCAN's bands or a semimetal's gap on the k-mesh. They aren't statistical, and leave out the method's own error."}, "search": ["the learned potential PET-MAD, with D3's dispersion, relaxed 32 placings of 3 pairs of endings, and has a work of separation of 1.01 J/m² for this one", "ZrS₂ ends, before relaxing and in one cell of its face, in S, Zr at 1.4 Å, S at 2.9 Å", "LaSn₃ ends, before relaxing and in one cell of its face, in LaSn, Sn₂ at 1.7 Å"], "other_endings": ["in the same DFT with LaSn₃ ending in Sn, LaSn at 1.7 Å (the cut goes through a plane of Sn₂, and leaves it partly filled, with Sn), which ranks 0.43 J/m² behind: electron barrier 0.23 eV, hole barrier 1.44 eV, dipole −1.27 eV and work of separation 0.50 J/m², with a bare work function of 4.13 eV for LaSn₃ and Sn–S nearest across (its joined cell's furthest atom, of Sn, moved 2.85 Å; less sure, for charge in r²SCAN's own bands and a rearranged joined cell)", "in the same DFT with LaSn₃ ending in Sn₂, LaSn at 1.7 Å, which ranks 0.46 J/m² behind: electron barrier 0.24 eV, hole barrier 1.43 eV, dipole −1.17 eV and work of separation 0.45 J/m², with a bare work function of 4.23 eV for LaSn₃ and Sn–S nearest across (its joined cell's furthest atom, of Sn, moved 0.35 Å; less sure, for charge in r²SCAN's own bands)"], "bonding": "shortest distance across 2.80 Å (Sn–S, the film's atom first); contacts within 1.17 times their covalent radii and 0.7 Å of both atoms' shortest: Sn–S 0.8 per nm² at 2.80 Å, La–S 7.0 per nm² at 2.85–3.41 Å", "structure": {"cell_A": [[-1.839, 9.555, 0.0], [-12.873, -3.185, 0.0], [0.0, 0.0, 48.0]], "symbols": "S Zr S S Zr S S Zr S S Zr S S Zr S S Zr S S Zr S S Zr S S Zr S S Zr S S Zr S S Zr S S Zr S S Zr S S Zr S S Zr S S Zr S S Zr S S Zr S S Zr S S Zr S S Zr S S Zr S S Zr S S Zr S S Zr S S Zr S S Zr S S Zr S S Zr S S Zr S S Zr S S Zr S S Zr S S Zr S S Zr S S Zr S S Zr S S Zr S S Zr S S Zr S S Zr S S Zr S S Zr S Sn Sn La Sn Sn Sn La Sn Sn Sn La Sn Sn Sn La Sn Sn Sn La Sn Sn Sn La Sn Sn Sn La Sn Sn Sn La Sn Sn Sn La Sn Sn Sn La Sn Sn Sn La Sn Sn Sn La Sn Sn Sn La Sn Sn Sn La Sn Sn Sn La Sn Sn Sn La Sn", "substrate_atoms": 132, "positions_from_the_learned_potential_A": [[-9.2, 1.05, 6.81], [-11.04, -0.01, 8.25], [-11.03, 2.12, 9.69], [-9.19, 1.06, 12.61], [-11.03, -0.0, 14.05], [-11.03, 2.12, 15.49], [-9.19, 1.06, 18.46], [-11.03, -0.0, 19.91], [-11.03, 2.12, 21.35], [-9.16, 1.05, 24.19], [-11.01, 0.04, 25.59], [-11.02, 2.12, 27.12], [-11.03, 4.24, 6.81], [-12.88, 3.17, 8.25], [-12.87, 5.3, 9.69], [-11.03, 4.25, 12.61], [-12.87, 3.19, 14.05], [-12.87, 5.31, 15.49], [-11.03, 4.25, 18.46], [-12.87, 3.19, 19.91], [-12.87, 5.31, 21.35], [-11.06, 4.26, 24.22], [-12.85, 3.17, 25.65], [-12.89, 5.33, 27.13], [-5.52, 1.05, 6.81], [-7.36, -0.01, 8.25], [-7.36, 2.12, 9.69], [-5.52, 1.06, 12.61], [-7.36, -0.0, 14.05], [-7.36, 2.12, 15.49], [-5.52, 1.06, 18.46], [-7.36, -0.0, 19.91], [-7.36, 2.12, 21.35], [-5.47, 1.05, 24.3], [-7.35, -0.03, 25.62], [-7.38, 2.14, 27.17], [-7.36, 4.24, 6.81], [-9.2, 3.17, 8.25], [-9.19, 5.3, 9.69], [-7.36, 4.25, 12.61], [-9.19, 3.19, 14.05], [-9.19, 5.31, 15.49], [-7.36, 4.25, 18.46], [-9.19, 3.19, 19.91], [-9.19, 5.31, 21.35], [-7.33, 4.24, 24.25], [-9.22, 3.16, 25.59], [-9.26, 5.28, 27.09], [-9.2, 7.42, 6.81], [-11.04, 6.36, 8.25], [-9.19, -1.07, 9.69], [-9.19, 7.43, 12.61], [-11.03, 6.37, 14.05], [-9.19, -1.06, 15.49], [-9.19, 7.43, 18.46], [-11.03, 6.37, 19.91], [-9.19, -1.06, 21.35], [-9.19, 7.42, 24.21], [-11.06, 6.41, 25.61], [-9.18, -1.04, 27.15], [-1.84, 1.05, 6.81], [-3.68, -0.01, 8.25], [-3.68, 2.12, 9.69], [-1.84, 1.06, 12.61], [-3.68, -0.0, 14.05], [-3.68, 2.12, 15.49], [-1.84, 1.06, 18.46], [-3.68, -0.0, 19.91], [-3.68, 2.12, 21.35], [-1.9, 1.05, 24.26], [-3.68, -0.0, 25.77], [-3.62, 2.17, 27.19], [-3.68, 4.24, 6.81], [-5.52, 3.17, 8.25], [-5.52, 5.3, 9.69], [-3.68, 4.25, 12.61], [-5.52, 3.19, 14.05], [-5.52, 5.31, 15.49], [-3.68, 4.25, 18.46], [-5.52, 3.19, 19.91], [-5.52, 5.31, 21.35], [-3.68, 4.29, 24.29], [-5.49, 3.19, 25.69], [-5.61, 5.28, 27.23], [-5.52, 7.42, 6.81], [-7.36, 6.36, 8.25], [-5.52, -1.07, 9.69], [-5.52, 7.43, 12.61], [-7.36, 6.37, 14.05], [-5.52, -1.06, 15.49], [-5.52, 7.43, 18.46], [-7.36, 6.37, 19.91], [-5.52, -1.06, 21.35], [-5.49, 7.44, 24.33], [-7.35, 6.36, 25.65], [-5.6, -1.09, 27.29], [-11.03, -2.13, 6.81], [-1.84, 9.54, 8.25], [-12.87, -1.07, 9.69], [-11.03, -2.12, 12.61], [0.0, 0.0, 14.05], [-12.87, -1.06, 15.49], [-11.03, -2.12, 18.46], [0.0, 0.0, 19.91], [-12.87, -1.06, 21.35], [-11.06, -2.11, 24.21], [-1.86, 9.52, 25.58], [-12.82, -1.08, 27.09], [-12.87, 1.05, 6.81], [-1.84, 3.17, 8.25], [-1.84, 5.3, 9.69], [-12.87, 1.06, 12.61], [-1.84, 3.19, 14.05], [-1.84, 5.31, 15.49], [-12.87, 1.06, 18.46], [-1.84, 3.19, 19.91], [-1.84, 5.31, 21.35], [-12.89, 1.07, 24.22], [-1.84, 3.19, 25.63], [-1.79, 5.26, 27.29], [-1.84, 7.42, 6.81], [-3.68, 6.36, 8.25], [-3.68, 8.49, 9.69], [-1.84, 7.43, 12.61], [-3.68, 6.37, 14.05], [-3.68, 8.49, 15.49], [-1.84, 7.43, 18.46], [-3.68, 6.37, 19.91], [-3.68, 8.49, 21.35], [-1.89, 7.37, 24.27], [-3.71, 6.36, 25.78], [-3.63, 8.53, 27.25], [-5.44, -1.2, 41.19], [-1.82, -0.29, 41.18], [-5.01, 6.42, 39.63], [-8.23, 5.62, 39.83], [-2.04, -0.36, 37.98], [-5.22, -1.15, 37.98], [-8.23, 5.62, 36.35], [-5.01, 6.42, 36.35], [-5.25, -1.15, 34.65], [-2.03, -0.36, 34.65], [-5.04, 6.39, 33.18], [-8.26, 5.59, 32.98], [-2.05, -0.34, 31.3], [-5.2, -1.16, 31.41], [-8.0, 5.69, 29.63], [-4.86, 6.6, 29.86], [-11.88, -2.79, 41.19], [-8.25, -1.89, 41.18], [-11.45, 4.83, 39.63], [-1.8, 7.21, 39.83], [-8.48, -1.95, 37.98], [-11.65, -2.74, 37.98], [-1.8, 7.21, 36.35], [-11.45, 4.82, 36.35], [-11.68, -2.75, 34.65], [-8.47, -1.95, 34.65], [-11.49, 4.79, 33.15], [-1.82, 7.25, 32.91], [-10.41, 7.41, 31.24], [-11.63, -2.64, 31.17], [-1.72, 7.4, 29.39], [-11.27, 4.72, 29.79], [-6.36, 3.58, 41.19], [-2.74, 4.48, 41.18], [-4.09, 1.64, 39.63], [-7.31, 0.84, 39.83], [-2.96, 4.42, 37.98], [-6.14, 3.63, 37.98], [-7.31, 0.84, 36.35], [-4.09, 1.64, 36.35], [-6.17, 3.63, 34.65], [-2.95, 4.42, 34.65], [-4.06, 1.67, 33.17], [-7.3, 0.85, 32.93], [-3.03, 4.58, 31.3], [-6.13, 3.52, 31.25], [-7.42, 0.42, 29.51], [-4.29, 1.43, 29.88], [-12.8, 1.99, 41.19], [-9.17, 2.89, 41.18], [-10.53, 0.05, 39.63], [-0.88, 2.44, 39.83], [-9.4, 2.83, 37.98], [-12.57, 2.04, 37.98], [-0.88, 2.43, 36.35], [-10.53, 0.05, 36.35], [-12.6, 2.03, 34.65], [-9.38, 2.83, 34.65], [-10.5, 0.04, 33.11], [-0.84, 2.46, 32.98], [-9.35, 2.79, 31.2], [-12.62, 2.11, 31.25], [-1.11, 2.55, 29.66], [-10.74, 0.21, 29.72]], "relaxed_positions_A": [[-9.2, 1.05, 6.81], [-11.04, -0.01, 8.25], [-11.03, 2.12, 9.69], [-9.19, 1.06, 12.61], [-11.03, 0.0, 14.05], [-11.03, 2.12, 15.49], [-9.19, 1.06, 18.46], [-11.03, 0.0, 19.91], [-11.03, 2.12, 21.35], [-9.15, 1.05, 24.2], [-11.0, 0.03, 25.6], [-11.0, 2.11, 27.15], [-11.03, 4.24, 6.81], [-12.88, 3.17, 8.25], [-12.87, 5.3, 9.69], [-11.03, 4.25, 12.61], [-12.87, 3.19, 14.05], [-12.87, 5.31, 15.49], [-11.03, 4.25, 18.46], [-12.87, 3.19, 19.91], [-12.87, 5.31, 21.35], [-11.05, 4.26, 24.24], [-12.86, 3.15, 25.7], [-12.86, 5.3, 27.19], [-5.52, 1.05, 6.81], [-7.36, -0.01, 8.25], [-7.36, 2.12, 9.69], [-5.52, 1.06, 12.61], [-7.36, 0.0, 14.05], [-7.36, 2.12, 15.49], [-5.52, 1.06, 18.46], [-7.36, 0.0, 19.91], [-7.36, 2.12, 21.35], [-5.47, 1.05, 24.31], [-7.32, -0.03, 25.65], [-7.37, 2.14, 27.19], [-7.36, 4.24, 6.81], [-9.2, 3.17, 8.25], [-9.19, 5.3, 9.69], [-7.36, 4.25, 12.61], [-9.19, 3.19, 14.05], [-9.19, 5.31, 15.49], [-7.36, 4.25, 18.46], [-9.19, 3.19, 19.91], [-9.19, 5.31, 21.35], [-7.33, 4.24, 24.26], [-9.22, 3.16, 25.61], [-9.25, 5.27, 27.12], [-9.2, 7.42, 6.81], [-11.04, 6.36, 8.25], [-9.19, -1.07, 9.69], [-9.19, 7.43, 12.61], [-11.03, 6.37, 14.05], [-9.19, -1.06, 15.49], [-9.19, 7.43, 18.46], [-11.03, 6.37, 19.91], [-9.19, -1.06, 21.35], [-9.19, 7.42, 24.24], [-11.07, 6.4, 25.64], [-9.17, -1.04, 27.19], [-1.84, 1.05, 6.81], [-3.68, -0.01, 8.25], [-3.68, 2.12, 9.69], [-1.84, 1.06, 12.61], [-3.68, 0.0, 14.05], [-3.68, 2.12, 15.49], [-1.84, 1.06, 18.46], [-3.68, 0.0, 19.91], [-3.68, 2.12, 21.35], [-1.87, 1.04, 24.28], [-3.65, -0.02, 25.78], [-3.63, 2.14, 27.23], [-3.68, 4.24, 6.81], [-5.52, 3.17, 8.25], [-5.52, 5.3, 9.69], [-3.68, 4.25, 12.61], [-5.52, 3.19, 14.05], [-5.52, 5.31, 15.49], [-3.68, 4.25, 18.46], [-5.52, 3.19, 19.91], [-5.52, 5.31, 21.35], [-3.68, 4.29, 24.3], [-5.48, 3.19, 25.71], [-5.61, 5.28, 27.27], [-5.52, 7.42, 6.81], [-7.36, 6.36, 8.25], [-5.52, -1.07, 9.69], [-5.52, 7.43, 12.61], [-7.36, 6.37, 14.05], [-5.52, -1.06, 15.49], [-5.52, 7.43, 18.46], [-7.36, 6.37, 19.91], [-5.52, -1.06, 21.35], [-5.49, 7.43, 24.34], [-7.34, 6.36, 25.68], [-5.59, -1.09, 27.32], [-11.03, -2.13, 6.81], [-1.84, 9.54, 8.25], [-12.87, -1.07, 9.69], [-11.03, -2.12, 12.61], [0.0, 0.0, 14.05], [-12.87, -1.06, 15.49], [-11.03, -2.12, 18.46], [0.0, 0.0, 19.91], [-12.87, -1.06, 21.35], [-11.07, -2.12, 24.24], [-1.87, 9.51, 25.67], [-12.81, -1.08, 27.15], [-12.87, 1.05, 6.81], [-1.84, 3.17, 8.25], [-1.84, 5.3, 9.69], [-12.87, 1.06, 12.61], [-1.84, 3.19, 14.05], [-1.84, 5.31, 15.49], [-12.87, 1.06, 18.46], [-1.84, 3.19, 19.91], [-1.84, 5.31, 21.35], [-12.89, 1.06, 24.24], [-1.84, 3.18, 25.68], [-1.78, 5.25, 27.32], [-1.84, 7.42, 6.81], [-3.68, 6.36, 8.25], [-3.68, 8.49, 9.69], [-1.84, 7.43, 12.61], [-3.68, 6.37, 14.05], [-3.68, 8.49, 15.49], [-1.84, 7.43, 18.46], [-3.68, 6.37, 19.91], [-3.68, 8.49, 21.35], [-1.89, 7.37, 24.32], [-3.7, 6.35, 25.83], [-3.65, 8.53, 27.32], [-5.44, -1.19, 41.29], [-1.82, -0.29, 41.29], [-5.02, 6.43, 39.74], [-8.23, 5.63, 39.94], [-2.05, -0.35, 38.08], [-5.22, -1.14, 38.08], [-8.23, 5.62, 36.46], [-5.01, 6.43, 36.46], [-5.25, -1.14, 34.76], [-2.03, -0.35, 34.76], [-5.02, 6.4, 33.26], [-8.24, 5.65, 33.07], [-2.09, -0.34, 31.32], [-5.18, -1.17, 31.42], [-8.02, 5.68, 29.66], [-4.88, 6.55, 29.88], [-11.88, -2.78, 41.29], [-8.26, -1.88, 41.29], [-11.45, 4.84, 39.74], [-1.8, 7.22, 39.94], [-8.48, -1.94, 38.08], [-11.66, -2.73, 38.08], [-1.8, 7.22, 36.46], [-11.45, 4.83, 36.46], [-11.69, -2.74, 34.76], [-8.47, -1.94, 34.76], [-11.46, 4.83, 33.23], [-1.82, 7.3, 32.97], [-10.42, 7.44, 31.28], [-11.63, -2.69, 31.23], [-1.76, 7.41, 29.34], [-11.3, 4.68, 29.84], [-6.36, 3.59, 41.29], [-2.74, 4.49, 41.29], [-4.1, 1.65, 39.74], [-7.31, 0.85, 39.94], [-2.97, 4.43, 38.08], [-6.14, 3.64, 38.08], [-7.31, 0.85, 36.46], [-4.09, 1.65, 36.46], [-6.17, 3.63, 34.76], [-2.95, 4.43, 34.76], [-4.09, 1.68, 33.23], [-7.31, 0.84, 32.99], [-3.05, 4.55, 31.35], [-6.14, 3.54, 31.31], [-7.38, 0.39, 29.49], [-4.28, 1.5, 29.87], [-12.8, 2.0, 41.29], [-9.17, 2.9, 41.29], [-10.53, 0.06, 39.74], [-0.88, 2.45, 39.94], [-9.4, 2.84, 38.08], [-12.58, 2.05, 38.08], [-0.88, 2.44, 36.46], [-10.53, 0.05, 36.46], [-12.61, 2.04, 34.76], [-9.39, 2.83, 34.76], [-10.53, 0.02, 33.17], [-0.87, 2.41, 33.09], [-9.36, 2.76, 31.26], [-12.62, 2.16, 31.31], [-1.07, 2.55, 29.73], [-10.73, 0.37, 29.71]], "largest_force_eV_per_A": 0.062}, "notes_on_the_results": {"warnings": ["The Fermi level has reached r²SCAN's own conduction band, whose carriers hold it back, so the barriers are less sure. The edges are read just behind the relaxed atoms."]}, "run_times": ["structure search with the learned potential PET-MAD and D3 (196 atoms): 255 s on 16 vCPUs (AMD EPYC).", "r²SCAN+rVV10 potentials and edges of a bulk crystal in our DFT code (3 atoms): 11 s on 16 vCPUs (Intel Xeon).", "HSE06 band edges of a bulk crystal in our DFT code (3 atoms): 8 s on 16 vCPUs (AMD EPYC).", "r²SCAN+rVV10 relaxation of a slab in our DFT code, 7 runs (64 to 196 atoms): 76 to 1,065 s each on 16 vCPUs (AMD EPYC).", "r²SCAN+rVV10 single point of a slab in our DFT code, 3 runs (196 atoms): 383 to 658 s each on 60 vCPUs (AMD EPYC).", "r²SCAN+rVV10 single point of a slab in our DFT code, 4 runs (64 to 132 atoms): 128 to 198 s each on 16 vCPUs (AMD EPYC, Intel Xeon)."]}